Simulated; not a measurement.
{"formula": "Pd2HfSb", "space_group": "P6_3/mmc", "property": "plasma frequency and Fermi velocity", "method": {"name": "r²SCAN", "program": "The DFT code and BoltzTraP2 26.3.1", "known_error": "In our tests on 28 metals, its plasma frequencies missed the measured ones by 13% in the median and were mostly too high, most of all in the magnets Fe and FeSn, at 1.7 and 2.6 times the measured."}, "notes": ["BoltzTraP2 interpolated the bands from 288 irreducible k-points. The sums over the Fermi surface are at 300 K, without spin–orbit coupling. The plasma frequency is Drude's, unscreened. All electrons are taken to have one mean free path λ, which isn't calculated. Correlations that make electrons heavier are left out."], "structure": {"cell": {"a": 4.431, "c": 8.695}, "sites": [["Pd", "4f", "1/3", "2/3", 0.5951], ["Hf", "2c", "1/3", "2/3", 0.25], ["Sb", "2a", 0, 0, 0]], "relaxed_in": "r²SCAN", "starting_structure": "a guess, made by putting other elements into another crystal's structure, and relaxing or resizing it with learned potentials"}, "values": {"plasma_frequency_eV": 3.75, "rms_fermi_velocity_1e5_m_per_s": 4.27, "resistivity_times_mean_free_path_1e-16_ohm_m2": 16.7, "lowest_plasma_frequency_eV": 2.18, "highest_plasma_frequency_eV": 4.32, "resistivity_times_mean_free_path_along_best_axis_1e-16_ohm_m2": 13.1, "resistivity_times_mean_free_path_along_worst_axis_1e-16_ohm_m2": 37.5}, "ground_state": {"method": "r²SCAN", "program": "dft", "energy_above_hull_meV_per_atom": 131, "magnetic_order": "none"}, "notes_on_the_results": {"notes": ["The plasma frequency is 4.32 eV in the ab plane and 2.18 along c, with a root mean square of 3.75. On their own k-mesh, these sums have 0.55 states per eV and atom at the Fermi level.", "The resistivity times λ is 13.1 × 10⁻¹⁶ Ω m² in the ab plane and 37.5 along c, with a harmonic mean of 16.7."]}, "run_times": {"this_property": ["r²SCAN single point with band energies, 2 runs (8 atoms, 405 k-points): 30 s (bands at 64 k-points) and 42 s (bands at 135 k-points) on 4 vCPUs (Intel Xeon).", "r²SCAN single point with band energies, 3 runs (8 atoms, 405 k-points): from 14 s (bands at 288 k-points) to 21 s (bands at 320 k-points) on 16 vCPUs (Intel Xeon), summing to 54 s.", "BoltzTraP2, band interpolation and Boltzmann transport, 3 runs (8 atoms, 6 bands): from 5 s (64 irreducible k-points) to 6 s (288 irreducible k-points) on 4 vCPUs (AMD EPYC), summing to 16 s.", "Together these used 20 vCPU-minutes."]}}